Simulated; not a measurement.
{"material": "amorphous Si₅₇La₂₃Ta₂₀ oxide", "family": "silicate, aluminate and oxynitride glasses", "design": {"Al": 0, "Mg": 0, "Sr": 0, "La": 23, "Y": 0, "Sc": 0, "Ta": 20, "Ti": 0, "nitrogen": 0}, "nominal_atomic_percent": {"Si": 19.09, "La": 7.71, "Ta": 6.7, "O": 66.5}, "method": "One small cell of this glass, which a learned potential quenched from the melt. r²SCAN in the DFT code relaxed the atoms without spin, in a cell whose volume the potential had set, and HSE06 was run on the result. A gap lies between a cell's highest filled and lowest empty levels at Γ, so tail and defect states count. The formation energy is from the elements' crystals and O₂ and N₂ molecules, with no correction. The quench is many orders of magnitude faster than any real melt's, and the glass has no hydrogen or pores, so a deposited film may be denser or lighter. This composition may crystallise or unmix when it is really melted.", "check_against_measurements": "None of these values has been checked against measurements.", "atoms_in_the_cell": {"La": 6, "O": 54, "Si": 15, "Ta": 6}, "shows_crystalline_order": false, "formation_energy_ev_per_atom": -3.107, "r2scan_gap_ev": 4.289, "hse06_gap_ev": 5.442, "relaxation": {"converged": true, "steps": 10, "energy_change_ev": -0.23, "largest_force_left_ev_per_angstrom": 0.026}, "structure_from_the_learned_potential": {"cubic_cell_side_angstrom": 10.684, "positions_angstrom": {"La": [[0.509, 4.267, 0.634], [5.442, 0.752, 6.799], [8.479, 5.938, 7.474], [0.458, 4.751, 4.487], [8.336, 9.969, 5.29], [8.786, 0.688, 0.936]], "O": [[1.967, 1.094, 8.651], [8.171, 3.643, 8.382], [6.861, 4.381, 10.585], [6.856, 9.349, 10.68], [4.115, 1.345, 3.169], [2.635, 6.806, 0.391], [1.477, 0.99, 3.747], [1.428, 8.059, 6.872], [2.475, 5.787, 6.017], [6.35, 0.294, 4.308], [6.326, 2.771, 3.536], [4.306, 2.078, 8.99], [3.466, 0.834, 5.658], [0.096, 10.205, 7.634], [4.745, 2.95, 0.671], [6.674, 7.357, 1.621], [10.321, 2.03, 8.11], [6.401, 9.235, 6.573], [4.731, 5.238, 4.679], [2.761, 3.462, 7.487], [4.412, 10.357, 0.414], [9.415, 8.083, 6.874], [10.3, 2.284, 5.167], [4.523, 5.296, 10.021], [0.163, 3.076, 2.757], [6.367, 6.511, 6.714], [5.245, 3.289, 6.211], [0.069, 8.07, 9.179], [10.445, 6.764, 0.888], [10.092, 5.507, 9.369], [1.439, 8.088, 2.453], [6.325, 0.993, 1.654], [8.87, 8.811, 1.537], [3.859, 7.292, 2.72], [1.808, 5.472, 2.511], [10.006, 9.009, 4.087], [7.879, 4.006, 5.842], [10.158, 4.5, 6.588], [7.129, 5.54, 3.7], [5.929, 7.868, 4.471], [9.49, 0.799, 3.129], [2.685, 3.122, 4.608], [9.808, 6.316, 3.549], [5.167, 5.115, 1.901], [5.481, 10.479, 8.939], [10.473, 0.364, 10.165], [2.083, 3.321, 10.077], [7.06, 1.816, 9.945], [4.067, 7.903, 6.413], [8.347, 7.305, 10.093], [2.948, 6.625, 8.453], [7.999, 1.303, 6.537], [4.733, 7.926, 9.853], [9.125, 3.029, 0.233]], "Si": [[3.698, 6.665, 9.864], [5.3, 9.387, 10.102], [5.691, 7.851, 6.103], [7.872, 3.277, 9.93], [0.071, 8.586, 7.616], [5.331, 4.455, 0.461], [7.679, 8.128, 0.65], [2.742, 7.141, 6.936], [9.98, 6.941, 10.054], [5.76, 1.257, 3.17], [2.456, 6.872, 2.034], [0.007, 1.725, 3.66], [0.383, 0.715, 8.725], [2.933, 1.459, 4.296], [2.723, 2.53, 8.851]], "Ta": [[10.252, 7.867, 2.676], [5.266, 1.332, 10.541], [3.559, 4.146, 5.917], [5.633, 6.624, 3.024], [9.219, 2.759, 6.77], [6.405, 4.169, 4.743]]}}, "structure_relaxed_by_dft": {"cubic_cell_side_angstrom": 10.684, "positions_angstrom": {"La": [[0.51, 4.298, 0.63], [5.445, 0.735, 6.767], [8.399, 5.943, 7.526], [0.503, 4.786, 4.515], [8.378, 10.025, 5.294], [8.766, 0.677, 0.935]], "O": [[1.91, 1.039, 8.625], [8.183, 3.597, 8.381], [6.876, 4.398, 10.532], [6.824, 9.341, 0.082], [4.11, 1.361, 3.164], [2.659, 6.84, 0.399], [1.473, 1.036, 3.746], [1.387, 8.009, 6.834], [2.58, 5.795, 6.032], [6.316, 0.22, 4.288], [6.381, 2.689, 3.543], [4.232, 1.984, 8.991], [3.462, 0.858, 5.662], [0.039, 10.155, 7.581], [4.769, 2.97, 0.598], [6.692, 7.359, 1.709], [10.306, 1.978, 8.073], [6.43, 9.233, 6.57], [4.782, 5.182, 4.605], [2.768, 3.375, 7.433], [4.392, 10.368, 0.362], [9.386, 8.027, 6.821], [10.307, 2.331, 5.165], [4.539, 5.322, 9.984], [0.182, 3.148, 2.783], [6.284, 6.525, 6.822], [5.258, 3.272, 6.182], [0.028, 8.032, 9.138], [10.489, 6.835, 0.914], [10.017, 5.495, 9.445], [1.493, 8.117, 2.497], [6.273, 0.975, 1.637], [8.856, 8.849, 1.613], [3.88, 7.252, 2.71], [1.808, 5.478, 2.485], [10.063, 9.093, 4.09], [7.855, 4.052, 5.885], [10.138, 4.545, 6.603], [7.159, 5.481, 3.657], [5.888, 7.777, 4.533], [9.496, 0.863, 3.116], [2.704, 3.152, 4.605], [9.897, 6.398, 3.604], [5.196, 5.119, 1.856], [5.584, 10.487, 8.949], [10.414, 0.298, 10.125], [2.04, 3.309, 10.011], [7.05, 1.819, 9.934], [4.057, 7.987, 6.482], [8.345, 7.34, 10.165], [2.909, 6.653, 8.472], [7.98, 1.369, 6.467], [4.75, 7.939, 9.822], [9.124, 2.992, 0.232]], "Si": [[3.702, 6.691, 9.865], [5.314, 9.398, 10.102], [5.68, 7.859, 6.161], [7.888, 3.272, 9.931], [0.027, 8.53, 7.579], [5.349, 4.476, 0.421], [7.684, 8.14, 0.732], [2.748, 7.165, 6.948], [9.969, 6.949, 10.092], [5.749, 1.202, 3.162], [2.459, 6.878, 2.037], [0.007, 1.784, 3.65], [0.331, 0.65, 8.692], [2.937, 1.464, 4.295], [2.67, 2.472, 8.819]], "Ta": [[10.308, 7.93, 2.719], [5.273, 1.334, 10.516], [3.6, 4.123, 5.918], [5.622, 6.583, 3.072], [9.24, 2.798, 6.779], [6.456, 4.118, 4.701]]}}, "run_times": ["a learned potential's quench at 7 K/ps in LAMMPS, 4 melts to a run, 4 runs (400 to 403 atoms): 2,841 to 3,022 s each on 4 vCPUs (Intel Xeon).", "a learned potential's quench of 6 small cells in LAMMPS (81 atoms): 307 s on 4 vCPUs (AMD EPYC).", "r²SCAN relaxation, 6 runs (78 to 83 atoms): 47 to 136 s each on 16 vCPUs (AMD EPYC, Intel Xeon).", "r²SCAN single point, 6 runs (78 to 83 atoms): 6 to 12 s each on 16 vCPUs (AMD EPYC).", "HSE06 single point, 6 runs (78 to 83 atoms): 15 to 28 s each on 16 vCPUs (AMD EPYC, Intel Xeon)."]}